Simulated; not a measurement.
{"formula": "Ba3As2S8", "space_group": "P-3m1", "property": "lattice thermal conductivity", "of": {"temperature_K": 300}, "method": {"name": "harmonic phonons by finite displacements in r²SCAN+rVV10", "program": "Our DFT code for the forces and phonopy 4.13 for the interpolation, with our own scripts for the force constants and sums", "known_error": "In our tests of r²SCAN, 11 of 136 crystals with a measured structure had an imaginary mode, and in 7 crystals whose lowest mode was at 20i to 73i cm⁻¹, VASP's lay within 9 cm⁻¹ of it."}, "notes": ["The remaining notes are on the crystal's structure and ground state.", "The gap in r²SCAN+rVV10 is typically 20 to 30% too narrow, by our tests."], "caution": "Some of these results are doubtful; see the notes after them.", "structure": {"cell": {"a": 6.722, "c": 8.786}, "sites": [["Ba", "1a", 0, 0, 0], ["Ba", "2d", "1/3", "2/3", 0.3755], ["As", "2d", "1/3", "2/3", 0.7875], ["S", "2d", "1/3", "2/3", 0.0301], ["S", "6i", 0.1632, 0.8368, 0.6894]], "relaxed_in": "r²SCAN+rVV10", "starting_structure": "a guess, made by putting other elements into another crystal's structure, and relaxing or resizing it with learned potentials"}, "values": {"conductivity_W_per_m_K": null}, "ground_state": {"method": "r²SCAN+rVV10", "program": "our DFT code", "energy_above_hull_meV_per_atom": 16, "magnetic_order": "none"}, "notes_on_the_results": {"notes": ["No conductivity was calculated, since the Boltzmann equation needs every phonon to be real.", "There are imaginary modes at 4 of the 4 wavevectors that were calculated. The lowest calculated mode is 53i cm⁻¹ at A. It has 69% of its kinetic energy on S and 28% on Ba, and moves the atoms mostly perpendicular to c. S moves furthest. So the crystal would distort at 0 K, unless zero-point motion prevents it. Heat can make such a structure stable, which harmonic phonons can't show.", "The remaining notes are on the crystal's structure and ground state.", "The crystal lies 16 meV per atom above another structure of this formula, one built by analogy with a form of Ba₃P₂S₈, in space group P2_1/c."]}, "run_times": {"this_property": ["Our DFT code, r²SCAN+rVV10 single point (13 atoms, 144 k-points): 30 s on 4 vCPUs (Intel Xeon).", "Our DFT code, r²SCAN+rVV10 single point, 44 runs: from 9 s (13 atoms, 144 k-points) to 70 s (26 atoms, 72 k-points) on 16 vCPUs, summing to 27 min.", "Our DFT code, r²SCAN DFPT permittivity and Born charges with their ground state (13 atoms, 100 k-points, further k-points of its own for the field's response): 51 s on 16 vCPUs (Intel Xeon).", "phonopy, phonon spectrum and thermal properties from given force constants (13 atoms): 7 s on 4 vCPUs (Intel Xeon).", "phonopy, phonon density of states from given force constants (13 atoms): 3 s on 4 vCPUs (Intel Xeon).", "Together these used 7.5 vCPU-hours."]}}